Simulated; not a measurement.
{"series": "Local modes of N_i in wurtzite AlN, by charge", "what_changes": "the charge", "about": "These values are gathered from the members' own records, and the series may have further members that aren't given here. A pair of members is compared in the methods that have both. The methods disagree on it if two put it in opposite orders, each by more than any stated margin, and it's otherwise too close to tell if one is within that margin. Signs are counted likewise. A percentage is null where the mean size is within the margin. Agreement between methods doesn't show that they're right.", "quantities": [{"quantity": "the harmonic wavenumber of the highest local vibrational mode of the defect's light atoms and their neighbours, in cm⁻¹", "methods_and_checks": ["Plane-wave PAW DFT in VASP, by finite displacements, in cells of 64 to 224 sites. Each method relaxes the defect itself, on one fixed lattice. A mode counts as local only outside the host's phonon bands, so a defect with none may still vibrate faster than one whose mode lies in a gap between them. Another method's value is for the mode that is highest in r²SCAN, though it may not be that method's own highest. It's r²SCAN's value times their ratio, which may be from a smaller cell or fewer k-points. A small v is a vacancy. For modes of heavier atoms, r²SCAN passed a check against 45 measured lines in semiconductors, with none in an oxide. It found no mode for one. Its harmonic values of the rest were 2.0% off on average and 9% at worst, and its changes between defects in one host were 8% off, with the right sign in 269 of the 270 that were over 3%. HSE06 was about 2% off, and PBEsol and RPBE 3 to 4% too low."], "members": [{"member": "-3", "note": "In r²SCAN it lies 8% above the host's phonon bands. The light atom with the largest share is N (29%), which is nearest to Al at 1.78 Å and Al at 1.98 Å. The defect has another mode, which lies higher and above the bands, but has no value here.", "r²SCAN": 971.0, "HSE06": 970.0, "PBEsol": 944.0, "RPBE": 953.0}, {"member": "-1", "note": "In r²SCAN it lies 25% above the host's phonon bands. The light atom with the largest share is N (54%), which is nearest to N at 1.51 Å and Al at 1.75 Å.", "r²SCAN": 1121.0, "HSE06": 1162.0, "PBEsol": 1106.0, "RPBE": 1099.0}, {"member": "0", "note": "In r²SCAN it lies 38% above the host's phonon bands. The light atom with the largest share is N (44%), which is nearest to N at 1.38 Å and Al at 1.84 Å.", "r²SCAN": 1240.0, "HSE06": 1306.0, "PBEsol": 1230.0, "RPBE": 1216.0}, {"member": "+1", "note": "In r²SCAN it lies 67% above the host's phonon bands. The light atom with the largest share is N (51%), which is nearest to N at 1.27 Å and Al at 1.89 Å.", "r²SCAN": 1499.0, "HSE06": 1579.0, "PBEsol": 1483.0, "RPBE": 1464.0}, {"member": "+3", "note": "In r²SCAN it lies 136% above the host's phonon bands. The light atom with the largest share is N (48%), which is nearest to N at 1.13 Å and Al at 2.28 Å.", "r²SCAN": 2124.0, "HSE06": 2323.0, "PBEsol": 2016.0, "RPBE": 2009.0}], "agreement": {"margin": 10.0, "all methods": {"on_each_member's_sign": {"agree": 5, "disagree": 0}, "on_each_pair's_order": {"agree": 10, "disagree": 0}}, "HSE06 against r²SCAN": {"on_each_member's_sign": {"agree": 5, "disagree": 0}, "on_each_pair's_order": {"agree": 10, "disagree": 0}, "mean_difference": 77.0, "mean_absolute_difference_as_percent_of_the_mean_size": 5.6, "mean_absolute_difference_in_changes_between_members_as_percent_of_their_mean_size": 16.4}, "PBEsol against r²SCAN": {"on_each_member's_sign": {"agree": 5, "disagree": 0}, "on_each_pair's_order": {"agree": 10, "disagree": 0}, "mean_difference": -35.2, "mean_absolute_difference_as_percent_of_the_mean_size": 2.5, "mean_absolute_difference_in_changes_between_members_as_percent_of_their_mean_size": 7.7}, "RPBE against r²SCAN": {"on_each_member's_sign": {"agree": 5, "disagree": 0}, "on_each_pair's_order": {"agree": 10, "disagree": 0}, "mean_difference": -42.8, "mean_absolute_difference_as_percent_of_the_mean_size": 3.1, "mean_absolute_difference_in_changes_between_members_as_percent_of_their_mean_size": 7.7}}}]}